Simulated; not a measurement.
{"film": "amorphous In–Ga–Zn oxide (In:Ga:Zn = 4:2:3)", "defect": "one added Cl", "series": "Added Cl atoms in amorphous In–Ga–Zn oxide (In:Ga:Zn = 4:2:3), from site to site", "method": "Plane-wave PAW DFT in our DFT code, at the one k-point (¼, ¼, ¼) and at the film's own fixed lattice. r²SCAN found the structures, with the middle of a smooth cutoff at 330 eV in the searches and then at 540 eV. HSE06, DD-PBE0 and HISS are single points at those structures, at 510 eV. DD-PBE0 has 1/ε∞ = 0.267 of exact exchange, by the film's calculated ε∞, and HISS is a double range-separated hybrid. An even number of electrons was relaxed without spin, and then tested for a lower magnetic state in r²SCAN, but not in the hybrids. \"HSE06, relaxed\" is no single point, but has each structure converged again in HSE06. At each charge DFT relaxed starting structures about the site. Where a first round of those gave a form of the wanted sort, with an even number of electrons, a learned potential proposed more. The lowest form of that sort was taken, which needn't be the lowest in the cell. Where hops were searched, it then settled, step by step, into any lower minimum that it reaches with its charge kept, either over less than 0.2 eV or, if that minimum is no hop away, by a way no higher than its lowest hop. The film wasn't annealed about it. Only the ion Cl⁻ was searched, between the film's atoms or in the place of an O that it pushes out. The first starts lay within about 3.5 Å of the chosen O, and were followed wherever they relaxed to. A hop moves the defect by over 1.5 Å, or changes which anions are bonded to each other. It keeps its charge all the way, and in r²SCAN has a barrier back of at least 0.15 eV. Ways on which the charge leaves for a band weren't aimed at, and don't count. A move of under 2.5 Å counts only if the ion both loses a metal and gains one. Changing places with an O was hardly searched. A hop may only cross the void that it's in, and leaving that can take several times as much, so the lowest doesn't show how mobile it is. A hop's barrier is r²SCAN's highest saddle over the start, with no zero-point energy or correction for images. Where it has several, those within 0.1 eV of that one were tested too, and some lower ones, as where its prefactor is large. Its rate adds the waiting time over any of them that lengthens the wait by a quarter or more in some method. An untested one may still be the slowest. A rate is along that one way, and counts no time in any minimum but the start. A hop's end may fall further. A single hop may be undone, so these aren't the activation energies of diffusion. Climbing-image nudged elastic bands (NEBs) ran towards the likeliest neighbouring minima. A saddle was sought at each hump, and any that converged was relaxed down both sides, until saddles, or NEBs with no hump, joined the two ends, or a few rounds had run. The lowest hops found are given, with each sort of end in turn. Rates are from harmonic transition-state theory with quantum modes and no thermal expansion, times Skodje and Truhlar's tunnelling factor for a parabolic barrier. A prefactor is one saddle's rate divided by exp(−barrier/kT), so it includes the zero-point energy, which the barrier leaves out. Every method's rate has r²SCAN's prefactor, in which any other mode within 15 cm⁻¹ of zero counts as 15. The modes are the whole cell's, at the lower cutoff. Structures and charges are r²SCAN's. A way that was still unjoined after a few rounds of NEBs was dropped, unless those put it under every joined hop, in which case more were run. In, Ga and Zn count as bonded to O, F or N within 2.65, 2.35 and 2.5 Å, and to Cl within 0.35 more. Two anions are bonded within 2.1 Å, or 2.3 with Cl. A metal's count of O leaves out an added O₂. Its bond to O is broken or made if it passes that length by 0.15 Å on both sides.", "film's_making": "The film is modelled by 6 cubic, periodic and stoichiometric cells of 168 atoms, with no surface and no hydrogen of their own. A learned potential cooled each from a melt, at 10 K/ps from 1,900 to 700 K, at no pressure. 2 more of this film's cells were dropped for beginning to crystallise. r²SCAN relaxed the cells to zero pressure, though a cube keeps a shear stress of about 1 GPa, and aged them: it put a vacancy (neutral, and +2) or a proton at each O, or a hydride beside each metal atom, relaxed, undid that and relaxed again, and kept any form that was over 0.04 eV lower with no O–O or metal–metal bond. A wider search can still find lower ones. A sputtered or ALD film isn't made so, and its structure may differ.", "known_errors": "At 14 sites of seven such defects in two compositions, r²SCAN's search was repeated with about twice the starts and paths. Two, of F and Cl in an O's place, found lower starts and hadn't ended. Of the others' 14 lowest barriers, eight stayed within 0.05 eV, and six fell, by 3 to 23%, so a lower hop is often missed. Converged again in cells four times as large, in r²SCAN at the lower cutoff, 13 barriers moved by 0.06 eV (root mean square; 4% of their mean), and one of them by about 20%. Another, which moves 26 atoms, didn't converge there. At the same structures, 94 r²SCAN barriers, none of them O₂'s, differed in VASP by 0.05 eV (root mean square; 4% of their mean), and the oxide ion's by 9%. Against the RPA at the same structures, 131 barriers of F, Cl, N₂ and the oxide ion differed by 8% in r²SCAN, 4% in HSE06, 5% in DD-PBE0 and 14% in HISS (root mean squares, over their mean of 1.3 eV). These defects' prefactors weren't tested, and nor was the harmonic approximation.", "lab_check": "We know of no measured barrier or rate that is surely this defect's, so these values are unchecked.", "cell": {"atoms": "In32 Ga16 Zn24 O96", "side_Å": 12.83, "film's_density_g/cm³": 6.04}, "site": "cell 1, site 121, an O that was chosen at random, apart from its cell's others", "charges": [{"charge": "−1", "start": {"it_is": "a chloride ion", "its_anions": [{"atom": "Cl", "its_metals_(and_how_many_O_each_has)": "Zn at 2.39 Å (4 O), Zn at 2.44 Å (4 O), Zn at 2.54 Å (4 O)", "Bader_charge_e": -0.68}]}, "search": "21 relaxations at neighbouring places, 25 NEBs and 21 saddles, some of which may be the same", "hops": [{"hop": "Cl moves to another place", "its_move_Å": 3.29, "its_metals": {"kept": "Zn", "lost": "Zn2", "gained": "InZn2"}, "saddles_on_the_way": 3, "film's_change": {"furthest_move": "Cl by 3.29 Å", "move_over_0.5_Å": "1 Cl, 4 O and 2 Zn", "bonds_broken": "1 In–O and 3 Zn–O", "bonds_made": "3 In–O and 2 Zn–O"}, "saddle": {"its_unstable_mode_moves_most": "Cl", "its_anions": [{"atom": "Cl", "its_metals_(and_how_many_O_each_has)": "Zn at 2.36 Å (4 O), Zn at 2.36 Å (3 O), Zn at 2.58 Å (4 O), Zn at 2.78 Å (4 O)", "Bader_charge_e": -0.69}], "atoms_within_3.5_Å_of_the_moving_Cl_xyz": "Cl 0.00 0.00 0.00; Zn -0.16 1.99 1.25; Zn -1.85 -0.54 -1.37; Zn 0.81 -2.17 -1.15; O 2.06 -1.80 0.42; Zn 2.53 0.01 1.14; O -2.07 1.57 1.20; O 1.52 -0.86 -2.56; O 1.80 1.60 1.96; O -1.15 -2.33 -1.71; O -1.45 0.84 -2.69; Zn 1.23 -2.27 2.11; O -3.32 -0.68 -0.24", "imaginary_wavenumber_cm⁻¹": 51}, "end": {"it_is": "a chloride ion", "its_anions": [{"atom": "Cl", "its_metals_(and_how_many_O_each_has)": "Zn at 2.52 Å (3 O), Zn at 2.55 Å (4 O), Zn at 2.68 Å (4 O), In at 2.70 Å (5 O)", "Bader_charge_e": -0.68}]}, "end_over_the_start_eV": {"r²SCAN": 0.85, "HSE06": 0.84, "DD-PBE0": 0.83, "HISS": 0.76, "HSE06, relaxed": 0.84}, "barrier_eV": {"r²SCAN": 1.09, "HSE06": 1.05, "DD-PBE0": 1.03, "HISS": 0.93, "HSE06, relaxed": 1.05}, "barrier's_range_across_methods": {"eV": 0.15, "percent_of_their_mean": 15}, "zero-point_change_eV": 0.05, "other_saddles_that_slow_it": [{"over_r²SCAN's_highest_eV": {"r²SCAN": -0.1, "HSE06": -0.06, "DD-PBE0": -0.05, "HISS": 0.03}, "imaginary_wavenumber_cm⁻¹": 38, "zero-point_change_eV": 0.02, "prefactor_THz": {"100 °C": 0.88, "250 °C": 0.99, "400 °C": 1.0}}], "rates": {"100 °C": {"prefactor_THz": 0.36, "log10_of_the_rate_per_second": {"r²SCAN": -3.1, "HSE06": -2.6, "DD-PBE0": -2.4, "HISS": -1.4, "HSE06, relaxed": -2.7}, "range_in_decades": 1.7}, "250 °C": {"prefactor_THz": 0.46, "log10_of_the_rate_per_second": {"r²SCAN": 1.2, "HSE06": 1.5, "DD-PBE0": 1.7, "HISS": 2.4, "HSE06, relaxed": 1.5}, "range_in_decades": 1.2}, "400 °C": {"prefactor_THz": 0.51, "log10_of_the_rate_per_second": {"r²SCAN": 3.5, "HSE06": 3.8, "DD-PBE0": 3.9, "HISS": 4.4, "HSE06, relaxed": 3.8}, "range_in_decades": 0.9}}, "notes": ["Its rates count the other saddle given too, while the barrier and the prefactor beside them are those of r²SCAN's highest alone. A height over it is from single points at both saddles, as the search left them, with spin tested only at a narrow gap. Relaxed HSE06 takes HSE06's."]}, {"hop": "Cl moves to another place", "its_move_Å": 3.1, "its_metals": {"kept": "Zn", "lost": "Zn2", "gained": "InZn2"}, "saddles_on_the_way": 1, "film's_change": {"furthest_move": "Cl by 3.10 Å", "move_over_0.5_Å": "1 Cl, 6 O and 4 Zn", "bonds_broken": "2 In–O and 4 Zn–O", "bonds_made": "3 In–O, 2 Ga–O and 3 Zn–O"}, "saddle": {"its_unstable_mode_moves_most": "Cl", "its_anions": [{"atom": "Cl", "its_metals_(and_how_many_O_each_has)": "Zn at 2.19 Å (2 O), Zn at 2.38 Å (4 O), Ga at 2.65 Å (4 O)", "Bader_charge_e": -0.65}], "atoms_within_3.5_Å_of_the_moving_Cl_xyz": "Cl 0.00 0.00 0.00; Zn 0.29 -1.58 1.49; Zn -1.39 0.87 1.73; Ga 1.13 0.96 -2.19; O 2.32 -0.21 -1.35; O -0.28 2.12 -1.79; Zn -0.31 -1.70 -2.28; O -0.40 2.57 1.33; O -0.11 -2.86 -0.80; O -0.71 -0.67 2.82; O -2.82 0.98 0.33; O -2.24 -0.73 -1.99; Zn 1.41 2.20 1.79; O 0.29 -0.20 -3.38; In -3.30 -0.98 -0.07; O 1.82 -2.56 1.43; In -1.99 1.28 -2.53", "imaginary_wavenumber_cm⁻¹": 76}, "end": {"it_is": "a chloride ion", "its_anions": [{"atom": "Cl", "its_metals_(and_how_many_O_each_has)": "Zn at 2.25 Å (2 O), Zn at 2.39 Å (4 O), Zn at 2.81 Å (4 O), In at 2.92 Å (5 O)", "Bader_charge_e": -0.65}]}, "end_over_the_start_eV": {"r²SCAN": 2.19, "HSE06": 2.37, "DD-PBE0": 2.39, "HISS": 2.61, "HSE06, relaxed": 2.35}, "barrier_eV": {"r²SCAN": 2.4, "HSE06": 2.5, "DD-PBE0": 2.52, "HISS": 2.74, "HSE06, relaxed": 2.49}, "barrier's_range_across_methods": {"eV": 0.35, "percent_of_their_mean": 14}, "zero-point_change_eV": -0.04, "rates": {"100 °C": {"prefactor_THz": 67.0, "log10_of_the_rate_per_second": {"r²SCAN": -18.6, "HSE06": -19.9, "DD-PBE0": -20.2, "HISS": -23.2, "HSE06, relaxed": -19.8}, "range_in_decades": 4.7}, "250 °C": {"prefactor_THz": 59.0, "log10_of_the_rate_per_second": {"r²SCAN": -9.3, "HSE06": -10.3, "DD-PBE0": -10.5, "HISS": -12.7, "HSE06, relaxed": -10.2}, "range_in_decades": 3.3}, "400 °C": {"prefactor_THz": 56.0, "log10_of_the_rate_per_second": {"r²SCAN": -4.2, "HSE06": -5.0, "DD-PBE0": -5.1, "HISS": -6.8, "HSE06, relaxed": -4.9}, "range_in_decades": 2.6}}}], "barriers_of_the_other_hops_that_were_found,_in_r²SCAN_at_the_lower_cutoff_eV": [2.9]}], "note_on_the_runs": "A run of rough relaxations has up to four, with the time of all and the steps of the longest.", "run_times": ["rough r²SCAN relaxations of a search, in our DFT code, 6 runs (169 atoms): 131 to 1,068 s each on 4 vCPUs (AMD EPYC, Intel Xeon).", "rough r²SCAN bands, with their saddles and descents, in our DFT code, 25 runs (169 atoms): 218 to 5,566 s each on 4 vCPUs (AMD EPYC, AMD EPYC 9755, Intel Xeon).", "r²SCAN saddle search and single point, in our DFT code, 2 runs (169 atoms): 259 to 268 s each on 8 vCPUs (AMD EPYC, AMD EPYC 9755).", "single points in HSE06, DD-PBE0, HISS, with the search for lower states, in our DFT code, 4 runs (169 atoms): 42 to 95 s each on one H100.", "HSE06 saddle search and single point, in our DFT code, 2 runs (169 atoms): 28 to 52 s each on one H100.", "r²SCAN relaxation and single point, in our DFT code, 2 runs (169 atoms): 200 to 255 s each on 8 vCPUs (AMD EPYC 9755).", "HSE06 relaxation and single point, in our DFT code, 2 runs (169 atoms): 28 to 33 s each on one H100.", "the whole cell's rough r²SCAN force constants, by finite differences, in our DFT code, 4 runs (169 atoms): 177 to 226 s each on one H100.", "single points in r²SCAN, HSE06, DD-PBE0, HISS, with the search for lower states, in our DFT code, 2 runs (169 atoms): 41 to 50 s each on one H100."]}